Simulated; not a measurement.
{"material": "I-42d CaGeN₂(110) on Fm-3m PbTe(111)", "family": "junctions of semiconductors and insulators", "design": {"substrate": "PbTe", "film": "CaGeN2", "fit": 1}, "method": "One abrupt interface between two stoichiometric slabs in vacuum, at 0 K, with the film strained to the substrate. Indices are on the axes of each space group's standard setting. Each crystal was relaxed beforehand in r²SCAN+rVV10 in VASP. The learned potential PET-MAD ranked its faces and endings, and with D3 chose the arrangement, and but for magnetic metals and some other magnets set the film's thinning and inner displacements and each slab's far face, which DFT holds as they are. r²SCAN+rVV10 in our DFT code (PAW, 480 eV, dipole correction) relaxed up to 6 Å on each side of the interface, and the same atoms of each slab alone, for up to three pairs of endings. The values are those of the pair with the highest work of separation less the cost of its two cuts, which is the potential's less what the bare slabs gain in DFT. Band edges are those of the unstrained bulk crystals in HSE06, plus any spin–orbit shift, lined up by the atoms' potentials in each slab's middle, and followed to the interface along any field there. The spin–orbit shifts of PbTe are HSE06's own, on that build. They're how far the whole zone's edges move, against the mean potential, when the coupling is turned on. The spin–orbit shifts of CaGeN₂ are from r²SCAN in VASP.", "check_against_measurements": {"summary": "The valence offsets were compared with published measurements on 103 pairs, whatever face was measured, and the conduction offsets on 40, many of them derived from measured gaps. They were 0.91 and 0.93 eV off (root mean square). Half of the valence offsets were within 0.38 eV, but 19 missed by over 1 eV, and the worst by 3.9 eV. Sorted afterwards, those with a face that is said to be made neutral by a partly filled plane, or with a warning of a field, did no better than predicting no change, and those with a gap of over 6 eV were about 1.2 eV off. The work and the dipole are unchecked. About a fifth of the library was added after this comparison: most of its magnets, ordered alloys and semimetals, every crystal of over 24 atoms, and those with Pr, Nd or a noble gas.", "properties": {"valence offset": {"bar": "missed, with a mean error in a change of 0.92 eV, against a bar of 0.35 and 1.76 for predicting no change", "least_change_taken_as_resolved": "0.95 eV"}, "conduction offset": {"bar": "missed, with a mean error in a change of 0.70 eV, against a bar of 0.35 and 1.42 for predicting no change", "least_change_taken_as_resolved": "0.95 eV"}}}, "known_limit": "Our DFT code often warns that a k-mesh, which is shifted off Γ, lacks the crystal's symmetry. For 107 bulk crystals with that warning, the HSE06 gaps were within 0.1 eV of VASP's. Its effect on the slabs is untested.", "warnings": ["Nothing tests how far the two crystals would react in time, or whether this interface could be grown. Other faces, endings or oxygen contents can give very different values."], "caution": "Some of these results are doubtful; see the notes after them.", "substrate": {"formula": "PbTe", "space_group": "Fm-3m", "lattice_lengths_A": [6.508, 6.508, 6.508], "face": "(111)", "cells_in_the_ending": 2, "outer_planes_before_relaxing": "Pb, Te₂ at 1.9 Å", "on_the_relaxed_bare_face": "each element's outermost atom lies at a depth of 0.0 Å for Pb and 1.4 Å for Te", "hse06_gap_eV": 0.2, "r2scan_rvv10_gap_without_spin_orbit_coupling_eV": 1.03, "spin_orbit_coupling_included": true, "bare_ionisation_energy_eV": 4.28, "bare_electron_affinity_eV": 4.08}, "film": {"formula": "CaGeN2", "space_group": "I-42d", "lattice_lengths_A": [5.435, 5.435, 7.067], "face": "(110)", "cells_in_the_ending": 1, "outer_planes_before_relaxing": "N, CaGe at 0.3 Å, N at 0.6 Å, N at 1.9 Å", "on_the_relaxed_bare_face": "each element's outermost atom lies at a depth of 0.0 Å for N, 0.1 Å for Ca and 0.6 Å for Ge", "note": "The lattice lengths are the unstrained crystal's, and the bare levels the strained film's.", "hse06_gap_eV": 4.01, "r2scan_rvv10_gap_without_spin_orbit_coupling_eV": 3.28, "spin_orbit_coupling_included": true, "bare_ionisation_energy_eV": 5.12, "bare_electron_affinity_eV": 1.11}, "fit": "4 cells of CaGeN₂(110) on 6 of PbTe(111), with [1-10] along [1-21], in 110.0 Å² and 232 atoms; the film is strained by +3.7% and −2.3% in the plane and −1.6% along its normal", "values": {"valence_offset_eV": -1.26, "conduction_offset_eV": 2.55, "work_of_separation_J_per_m2": 0.69, "shortest_distance_across_A": 2.25, "interface_dipole_eV": -0.42, "alignment": "straddling (type I), with the lower conduction edge in PbTe and the higher valence edge in PbTe"}, "standard_errors": {}, "definitions": {"valence_offset_eV": "The film's valence edge less the substrate's.", "conduction_offset_eV": "The film's conduction edge less the substrate's.", "work_of_separation_J_per_m2": "The energy to part the interface into two relaxed slabs, with the film still strained.", "shortest_distance_across_A": "The shortest distance between an atom of the substrate and one of the film.", "interface_dipole_eV": "How far joining raises the film's levels against the substrate's, from where a common vacuum level puts them."}, "search": ["the learned potential PET-MAD, with D3's dispersion, relaxed 32 placings, and has a work of separation of 0.69 J/m² for this one", "PbTe(111) is made neutral by a partly filled outer plane, and ends, before relaxing and in 2 cells of its face, in Pb, Te₂ at 1.9 Å", "CaGeN₂ ends, before relaxing and in one cell of its face, in N, CaGe at 0.3 Å, N at 0.6 Å, N at 1.9 Å"], "other_endings": [], "bonding": "shortest distance across 2.25 Å (N–Pb, the film's atom first); contacts within 1.17 times their covalent radii and 0.7 Å of both atoms' shortest: N–Pb 1.8 per nm² at 2.25–2.34 Å, Ca–Te 5.5 per nm² at 3.19–3.57 Å", "structure": {"cell_A": [[0.0, 7.97, 0.0], [-13.805, 0.0, 0.0], [0.0, 0.0, 56.0]], "symbols": "Pb Te Te Pb Pb Te Te Pb Pb Te Te Pb Pb Te Te Pb Pb Te Te Pb Pb Te Te Pb Pb Te Te Pb Pb Te Te Pb Pb Te Te Pb Pb Te Te Pb Pb Te Te Pb Pb Te Te Pb Pb Te Te Pb Pb Te Te Pb Pb Te Te Pb Pb Te Te Pb Pb Te Te Pb Pb Te Te Pb N Ca Ge N N Ca Ge N N Ca Ge N N Ca Ge N N Ca Ge N N Ca Ge N N Ca Ge N N Ca Ge N N Ca Ge N N Ca Ge N N Ca Ge N N Ca Ge N N Ca Ge N N Ca Ge N N Ca Ge N N Ca Ge N N Ca Ge N N Ca Ge N N Ca Ge N N Ca Ge N N Ca Ge N N Ca Ge N N Ca Ge N N Ca Ge N N Ca Ge N N Ca Ge N N Ca Ge N N Ca Ge N N Ca Ge N N Ca Ge N N Ca Ge N N Ca Ge N N Ca Ge N N Ca Ge N N Ca Ge N N Ca Ge N N Ca Ge N N Ca Ge N N Ca Ge N N Ca Ge N", "substrate_atoms": 72, "positions_from_the_learned_potential_A": [[-9.19, 0.08, 7.39], [-6.9, 6.65, 8.85], [-9.21, 2.64, 8.87], [-6.9, 1.4, 10.62], [-4.59, 5.35, 10.95], [-9.2, 0.0, 12.68], [-6.9, 3.99, 12.68], [-9.2, 2.66, 14.56], [-6.9, 6.64, 14.56], [-6.9, 1.33, 16.44], [-4.6, 5.31, 16.44], [-6.9, 3.99, 18.32], [-9.2, 7.97, 18.32], [-9.2, 2.66, 20.2], [-6.9, 6.64, 20.2], [-9.2, 5.31, 22.08], [-6.9, 1.33, 22.08], [-6.9, 3.99, 24.03], [-9.13, 0.02, 23.97], [-6.9, 6.65, 25.75], [-9.22, 2.59, 26.03], [-9.32, 5.46, 27.69], [-6.83, 1.27, 27.88], [-6.9, 4.03, 29.02], [-4.59, 0.08, 7.39], [-2.29, 6.65, 8.85], [-4.61, 2.64, 8.87], [-2.3, 1.4, 10.62], [-13.8, 5.35, 10.95], [-4.6, 0.0, 12.68], [-2.3, 3.99, 12.68], [-4.6, 2.66, 14.56], [-2.3, 6.64, 14.56], [-2.3, 1.33, 16.44], [-0.0, 5.31, 16.44], [-2.3, 3.99, 18.32], [-4.6, 7.97, 18.32], [-4.6, 2.66, 20.2], [-2.3, 6.64, 20.2], [-4.6, 5.31, 22.08], [-2.3, 1.33, 22.08], [-2.33, 3.97, 23.9], [-4.67, 0.05, 23.93], [-2.25, 6.54, 25.63], [-4.6, 2.57, 26.01], [-4.4, 5.33, 27.87], [-2.17, 1.27, 27.73], [-2.39, 3.62, 29.5], [-13.79, 0.08, 7.39], [-11.5, 6.65, 8.85], [-0.01, 2.64, 8.87], [-11.5, 1.4, 10.62], [-9.2, 5.35, 10.95], [0.0, 0.0, 12.68], [-11.5, 3.99, 12.68], [0.0, 2.66, 14.56], [-11.5, 6.64, 14.56], [-11.5, 1.33, 16.44], [-9.2, 5.31, 16.44], [-11.5, 3.99, 18.32], [0.0, 0.0, 18.32], [0.0, 2.66, 20.2], [-11.5, 6.64, 20.2], [0.0, 5.31, 22.08], [-11.5, 1.33, 22.08], [-11.46, 3.99, 23.96], [-0.02, 7.97, 23.86], [-11.6, 6.61, 25.76], [-13.78, 2.62, 25.94], [-0.06, 5.38, 27.43], [-11.63, 1.26, 27.81], [-11.47, 3.83, 29.27], [-12.11, 0.74, 48.61], [-7.29, 7.44, 48.48], [-7.71, 3.42, 47.97], [-8.12, 1.64, 47.88], [-9.98, 7.71, 46.61], [-5.88, 1.44, 46.41], [-9.16, 1.37, 46.34], [-9.98, 3.04, 46.11], [-8.23, 1.06, 44.76], [-7.58, 3.39, 44.45], [-7.45, 7.35, 44.5], [-11.69, 1.7, 44.19], [-9.97, 3.69, 42.9], [-9.26, 1.38, 42.6], [-5.72, 1.38, 42.61], [-9.97, 7.03, 42.31], [-11.69, 1.06, 41.01], [-7.53, 7.36, 40.71], [-7.44, 3.37, 40.71], [-8.25, 1.7, 40.42], [-9.97, 7.68, 39.12], [-5.81, 1.38, 38.82], [-9.17, 1.38, 38.82], [-9.97, 3.05, 38.52], [-8.24, 1.06, 37.23], [-7.53, 3.37, 36.93], [-7.44, 7.36, 36.93], [-11.7, 1.7, 36.64], [-9.99, 3.71, 35.33], [-9.33, 1.44, 35.08], [-5.7, 1.38, 35.03], [-9.89, 7.07, 34.73], [-11.68, 1.09, 33.45], [-7.65, 7.4, 33.28], [-7.45, 3.37, 33.17], [-8.22, 1.71, 32.86], [-10.08, 7.78, 31.52], [-5.81, 1.21, 31.06], [-9.4, 1.49, 31.5], [-10.11, 3.01, 30.94], [-1.76, 4.73, 48.61], [-10.74, 3.46, 48.48], [-11.16, 7.4, 47.97], [-11.57, 5.62, 47.88], [-13.44, 3.72, 46.61], [-9.33, 5.42, 46.41], [-12.61, 5.36, 46.34], [-13.43, 7.02, 46.11], [-11.68, 5.05, 44.76], [-11.04, 7.37, 44.45], [-10.9, 3.37, 44.5], [-1.33, 5.69, 44.19], [-13.42, 7.68, 42.9], [-12.71, 5.36, 42.6], [-9.17, 5.36, 42.61], [-13.42, 3.05, 42.31], [-1.34, 5.04, 41.01], [-10.99, 3.37, 40.71], [-10.89, 7.36, 40.71], [-11.7, 5.69, 40.42], [-13.42, 3.69, 39.12], [-9.26, 5.36, 38.82], [-12.62, 5.36, 38.82], [-13.42, 7.03, 38.52], [-11.69, 5.04, 37.23], [-10.99, 7.36, 36.93], [-10.89, 3.37, 36.93], [-1.34, 5.69, 36.64], [-13.41, 7.67, 35.34], [-12.82, 5.37, 35.07], [-9.18, 5.36, 35.04], [-13.46, 3.0, 34.76], [-1.22, 5.04, 33.52], [-11.11, 3.44, 33.1], [-10.9, 7.39, 33.2], [-11.69, 5.74, 32.91], [-13.25, 3.64, 31.65], [-9.11, 5.66, 31.04], [-12.95, 5.46, 31.6], [-13.69, 6.94, 30.99], [-5.21, 0.74, 48.61], [-0.38, 7.44, 48.48], [-0.8, 3.42, 47.97], [-1.22, 1.64, 47.88], [-3.08, 7.71, 46.61], [-12.78, 1.44, 46.41], [-2.25, 1.37, 46.34], [-3.08, 3.04, 46.11], [-1.33, 1.06, 44.76], [-0.68, 3.39, 44.45], [-0.55, 7.35, 44.5], [-4.78, 1.7, 44.19], [-3.07, 3.69, 42.9], [-2.36, 1.38, 42.6], [-12.62, 1.38, 42.61], [-3.06, 7.03, 42.31], [-4.79, 1.06, 41.01], [-0.63, 7.36, 40.71], [-0.54, 3.37, 40.71], [-1.34, 1.7, 40.42], [-3.07, 7.68, 39.12], [-12.71, 1.38, 38.82], [-2.27, 1.38, 38.82], [-3.06, 3.05, 38.52], [-1.34, 1.06, 37.23], [-0.63, 3.37, 36.93], [-0.54, 7.36, 36.93], [-4.79, 1.7, 36.64], [-3.09, 3.7, 35.32], [-2.4, 1.42, 35.09], [-12.64, 1.37, 35.04], [-3.0, 7.04, 34.76], [-4.75, 1.03, 33.43], [-0.88, 7.33, 33.15], [-0.54, 3.37, 33.16], [-1.45, 1.77, 32.88], [-3.0, 7.53, 31.66], [-12.48, 1.02, 31.04], [-2.71, 1.33, 31.69], [-3.74, 2.5, 30.88], [-8.66, 4.73, 48.61], [-3.84, 3.46, 48.48], [-4.25, 7.4, 47.97], [-4.67, 5.62, 47.88], [-6.53, 3.72, 46.61], [-2.43, 5.42, 46.41], [-5.7, 5.36, 46.34], [-6.53, 7.02, 46.11], [-4.78, 5.05, 44.76], [-4.13, 7.37, 44.45], [-4.0, 3.37, 44.5], [-8.24, 5.69, 44.19], [-6.52, 7.68, 42.9], [-5.81, 5.36, 42.6], [-2.27, 5.36, 42.61], [-6.51, 3.05, 42.31], [-8.24, 5.04, 41.01], [-4.08, 3.37, 40.71], [-3.99, 7.36, 40.71], [-4.79, 5.69, 40.42], [-6.52, 3.69, 39.12], [-2.36, 5.36, 38.82], [-5.72, 5.36, 38.82], [-6.51, 7.03, 38.52], [-4.79, 5.04, 37.23], [-4.08, 7.36, 36.93], [-3.99, 3.37, 36.93], [-8.25, 5.69, 36.64], [-6.48, 7.68, 35.37], [-5.9, 5.35, 35.15], [-2.25, 5.34, 35.05], [-6.54, 3.03, 34.75], [-8.26, 5.03, 33.43], [-4.17, 3.48, 33.07], [-4.0, 7.29, 33.23], [-4.92, 5.72, 33.06], [-6.39, 3.68, 31.64], [-1.81, 6.81, 29.75], [-6.04, 5.5, 31.68], [-6.96, 6.83, 31.05]], "relaxed_positions_A": [[-9.19, 0.08, 7.39], [-6.9, 6.65, 8.85], [-9.21, 2.64, 8.87], [-6.9, 1.4, 10.62], [-4.59, 5.35, 10.95], [-9.2, 0.0, 12.68], [-6.9, 3.99, 12.68], [-9.2, 2.66, 14.56], [-6.9, 6.64, 14.56], [-6.9, 1.33, 16.44], [-4.6, 5.31, 16.44], [-6.9, 3.99, 18.32], [-9.2, 7.97, 18.32], [-9.2, 2.66, 20.2], [-6.9, 6.64, 20.2], [-9.2, 5.31, 22.08], [-6.9, 1.33, 22.08], [-6.89, 3.98, 24.04], [-9.15, 0.03, 23.97], [-6.88, 6.66, 25.72], [-9.21, 2.6, 25.98], [-9.28, 5.45, 27.67], [-6.87, 1.25, 27.85], [-6.88, 4.0, 28.99], [-4.59, 0.08, 7.39], [-2.29, 6.65, 8.85], [-4.61, 2.64, 8.87], [-2.3, 1.4, 10.62], [-13.8, 5.35, 10.95], [-4.6, 0.0, 12.68], [-2.3, 3.99, 12.68], [-4.6, 2.66, 14.56], [-2.3, 6.64, 14.56], [-2.3, 1.33, 16.44], [0.0, 5.31, 16.44], [-2.3, 3.99, 18.32], [-4.6, 7.97, 18.32], [-4.6, 2.66, 20.2], [-2.3, 6.64, 20.2], [-4.6, 5.31, 22.08], [-2.3, 1.33, 22.08], [-2.34, 3.95, 23.91], [-4.64, 0.05, 23.93], [-2.24, 6.53, 25.62], [-4.61, 2.59, 25.95], [-4.43, 5.39, 27.81], [-2.19, 1.23, 27.71], [-2.42, 3.62, 29.41], [-13.79, 0.08, 7.39], [-11.5, 6.65, 8.85], [-0.01, 2.64, 8.87], [-11.5, 1.4, 10.62], [-9.2, 5.35, 10.95], [0.0, 0.0, 12.68], [-11.5, 3.99, 12.68], [0.0, 2.66, 14.56], [-11.5, 6.64, 14.56], [-11.5, 1.33, 16.44], [-9.2, 5.31, 16.44], [-11.5, 3.99, 18.32], [0.0, 0.0, 18.32], [0.0, 2.66, 20.2], [-11.5, 6.64, 20.2], [0.0, 5.31, 22.08], [-11.5, 1.33, 22.08], [-11.46, 3.98, 23.95], [-0.0, 7.99, 23.88], [-11.6, 6.6, 25.71], [-13.78, 2.62, 25.91], [-0.05, 5.38, 27.44], [-11.6, 1.28, 27.8], [-11.47, 3.86, 29.22], [-12.11, 0.75, 48.62], [-7.29, 7.45, 48.48], [-7.71, 3.42, 47.97], [-8.12, 1.64, 47.88], [-9.99, 7.72, 46.61], [-5.88, 1.45, 46.41], [-9.16, 1.38, 46.34], [-9.98, 3.05, 46.11], [-8.24, 1.07, 44.76], [-7.59, 3.39, 44.45], [-7.45, 7.36, 44.5], [-11.69, 1.71, 44.19], [-9.97, 3.7, 42.9], [-9.27, 1.38, 42.61], [-5.72, 1.38, 42.61], [-9.97, 7.04, 42.31], [-11.7, 1.06, 41.01], [-7.54, 7.36, 40.71], [-7.45, 3.38, 40.72], [-8.25, 1.71, 40.42], [-9.97, 7.68, 39.12], [-5.81, 1.38, 38.82], [-9.17, 1.38, 38.82], [-9.97, 3.06, 38.53], [-8.24, 1.06, 37.23], [-7.54, 3.38, 36.93], [-7.45, 7.36, 36.93], [-11.7, 1.71, 36.64], [-9.98, 3.71, 35.34], [-9.35, 1.44, 35.08], [-5.71, 1.38, 35.03], [-9.9, 7.07, 34.74], [-11.67, 1.09, 33.46], [-7.64, 7.41, 33.26], [-7.46, 3.38, 33.18], [-8.25, 1.72, 32.9], [-10.05, 7.75, 31.56], [-5.78, 1.2, 31.0], [-9.4, 1.49, 31.52], [-10.15, 2.97, 30.95], [-1.76, 4.73, 48.62], [-10.74, 3.47, 48.48], [-11.16, 7.41, 47.97], [-11.57, 5.63, 47.88], [-13.44, 3.73, 46.61], [-9.33, 5.43, 46.41], [-12.61, 5.36, 46.34], [-13.44, 7.03, 46.11], [-11.69, 5.05, 44.76], [-11.04, 7.38, 44.45], [-10.9, 3.37, 44.5], [-1.34, 5.69, 44.19], [-13.42, 7.68, 42.9], [-12.72, 5.37, 42.61], [-9.17, 5.37, 42.61], [-13.42, 3.06, 42.31], [-1.34, 5.05, 41.01], [-10.99, 3.38, 40.71], [-10.9, 7.36, 40.72], [-11.7, 5.69, 40.42], [-13.42, 3.7, 39.12], [-9.27, 5.37, 38.82], [-12.63, 5.37, 38.82], [-13.42, 7.04, 38.53], [-11.7, 5.05, 37.23], [-10.99, 7.36, 36.93], [-10.9, 3.38, 36.93], [-1.35, 5.69, 36.64], [-13.42, 7.67, 35.34], [-12.83, 5.37, 35.06], [-9.18, 5.36, 35.04], [-13.47, 3.0, 34.77], [-1.19, 5.06, 33.54], [-11.11, 3.45, 33.09], [-10.91, 7.38, 33.21], [-11.71, 5.74, 32.93], [-13.24, 3.63, 31.66], [-9.1, 5.68, 30.99], [-12.97, 5.46, 31.62], [-13.68, 6.96, 31.02], [-5.21, 0.75, 48.62], [-0.39, 7.45, 48.48], [-0.81, 3.42, 47.97], [-1.22, 1.64, 47.88], [-3.09, 7.72, 46.61], [-12.79, 1.45, 46.41], [-2.26, 1.38, 46.34], [-3.08, 3.05, 46.11], [-1.33, 1.07, 44.76], [-0.69, 3.39, 44.45], [-0.55, 7.36, 44.5], [-4.79, 1.71, 44.19], [-3.07, 3.7, 42.9], [-2.36, 1.38, 42.61], [-12.63, 1.38, 42.61], [-3.07, 7.04, 42.31], [-4.79, 1.06, 41.01], [-0.64, 7.36, 40.71], [-0.55, 3.38, 40.72], [-1.35, 1.71, 40.42], [-3.07, 7.68, 39.12], [-12.72, 1.38, 38.82], [-2.27, 1.38, 38.82], [-3.07, 3.06, 38.53], [-1.34, 1.06, 37.23], [-0.64, 3.38, 36.93], [-0.55, 7.36, 36.93], [-4.8, 1.71, 36.64], [-3.09, 3.71, 35.33], [-2.41, 1.43, 35.09], [-12.64, 1.37, 35.04], [-3.02, 7.04, 34.76], [-4.77, 1.04, 33.43], [-0.89, 7.35, 33.14], [-0.54, 3.37, 33.16], [-1.48, 1.78, 32.89], [-3.0, 7.55, 31.66], [-12.44, 1.05, 31.03], [-2.71, 1.36, 31.66], [-3.75, 2.53, 30.87], [-8.66, 4.73, 48.62], [-3.84, 3.47, 48.48], [-4.26, 7.41, 47.97], [-4.67, 5.63, 47.88], [-6.54, 3.73, 46.61], [-2.43, 5.43, 46.41], [-5.71, 5.36, 46.34], [-6.53, 7.03, 46.11], [-4.79, 5.05, 44.76], [-4.14, 7.38, 44.45], [-4.0, 3.37, 44.5], [-8.24, 5.69, 44.19], [-6.52, 7.68, 42.9], [-5.81, 5.37, 42.61], [-2.27, 5.37, 42.61], [-6.52, 3.06, 42.31], [-8.24, 5.05, 41.01], [-4.09, 3.38, 40.71], [-4.0, 7.36, 40.72], [-4.8, 5.69, 40.42], [-6.52, 3.7, 39.12], [-2.36, 5.37, 38.82], [-5.72, 5.37, 38.82], [-6.52, 7.04, 38.53], [-4.79, 5.05, 37.23], [-4.09, 7.36, 36.93], [-4.0, 3.38, 36.93], [-8.25, 5.69, 36.64], [-6.48, 7.68, 35.37], [-5.9, 5.36, 35.14], [-2.25, 5.35, 35.04], [-6.53, 3.04, 34.76], [-8.26, 5.04, 33.44], [-4.2, 3.47, 33.05], [-4.01, 7.3, 33.22], [-4.92, 5.73, 33.05], [-6.4, 3.67, 31.65], [-1.8, 6.79, 29.76], [-6.05, 5.49, 31.67], [-6.95, 6.85, 31.05]], "largest_force_eV_per_A": 0.065}, "notes_on_the_results": {"warnings": ["PbTe's bare levels, and so the dipole, are those of its partly filled plane, and may be far from a real surface's. So may the line-up, where the crystals hardly bond.", "Spin–orbit coupling may close or invert PbTe's gap, so its edges may be out by a few tenths of an eV.", "The joined cell has rearranged, moving an atom of Ca in CaGeN₂ by 2.1 Å, and another search could end elsewhere.", "The comparison with measurements had no search of the whole zone, and took every spin–orbit shift from r²SCAN, so it doesn't test how the edges of PbTe are found here."]}, "run_times": ["structure search with the learned potential PET-MAD and D3 (232 atoms): 523 s on 16 vCPUs (AMD EPYC).", "r²SCAN+rVV10 potentials and edges of a bulk crystal in our DFT code, 2 runs (2 to 8 atoms): 5 to 8 s each on 16 vCPUs (AMD EPYC, Intel Xeon).", "HSE06 band edges of a bulk crystal in our DFT code, 2 runs (2 to 8 atoms): 7 to 9 s each on 16 vCPUs (AMD EPYC, Intel Xeon).", "r²SCAN+rVV10 relaxation of a slab in our DFT code, 3 runs (72 to 232 atoms): 68 to 1,548 s each on 16 vCPUs (AMD EPYC).", "r²SCAN+rVV10 single point of a slab in our DFT code (232 atoms): 464 s on 60 vCPUs (Intel Xeon).", "r²SCAN+rVV10 single point of a slab in our DFT code, 2 runs (72 to 160 atoms): 69 to 212 s each on 16 vCPUs (AMD EPYC, Intel Xeon).", "HSE06 band edges of PbTe, at listed points and over the zone, in our DFT code (2 atoms): 8 s on 16 vCPUs (AMD EPYC).", "HSE06 band edges of PbTe over the zone, without and with spin–orbit coupling, each started from r²SCAN, in our DFT code (2 atoms): 23 s on 16 vCPUs (Intel Xeon).", "HSE06 band edges of CaGeN₂, at listed points and over the zone, in our DFT code (8 atoms): 17 s on 16 vCPUs (AMD EPYC)."]}